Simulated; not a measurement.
{"series": "Adsorption of compounds of Al on a free monolayer of WS₂, beyond DFT", "what_changes": "the ligands", "about": "These values are gathered from the members' own records, and the series may have further members that aren't given here. A pair of members is compared in the methods that have both. The methods disagree on it if two put it in opposite orders, each by more than any stated margin, and it's otherwise too close to tell if one is within that margin. Signs are counted likewise. A percentage is null where the mean size is within the margin. Agreement between methods doesn't show that they're right.", "quantities": [{"quantity": "adsorption energy, in eV", "methods_and_checks": ["Plane-wave PAW DFT, with one adsorbate in a periodic slab's cell. A learned potential proposed the poses, r²SCAN+rVV10 relaxed the best, and the other functionals took its lowest structure, which they relaxed again on metals and left as it was elsewhere, so another form may be lower in them. Each value is for the lowest structure found in which the adsorbate stays whole, counted from the clean slab and the free adsorbate, and is negative for binding. A member that reacted in every start, or in effect in its lowest structure, is missing. Reactions weren't searched for and no barrier was calculated, so a member with no remark on a lower product may be only metastable too. Members can also differ in their cell, as each one's coverage shows, and unlike surfaces in their slab's thickness and in how fully they're ended. The methods beyond DFT are single points on r²SCAN+rVV10's structures. The RPA takes the whole slab and PBEsol's orbitals, and rSE adds renormalised single excitations. A CCSD(T)-corrected value is RPA+rSE's on the slab, or failing that r²SCAN+rVV10's, plus CCSD(T)'s difference from it on a capped cluster."], "members": [{"member": "AlCl3", "note": "0.7 per nm²; Al bonded to the surface's S at 2.58 Å; counted from the monomer, though its vapour can be largely dimers; in r²SCAN+rVV10 its class is unchecked against measurements; in RPA+rSE its class is unchecked against measurements", "RPA+rSE": -0.73, "RPA": -0.57, "r²SCAN+rVV10": -0.72, "rev-vdW-DF2": -0.68, "RPBE-D3": -0.8, "HSE06-D3": -1.09, "ωB97M-V": -0.78}, {"member": "AlMe2Cl", "note": "0.7 per nm²; Al partly bonded to the surface's S at 2.80 Å; counted from the monomer, though its vapour can be largely dimers; in r²SCAN+rVV10 its class is unchecked against measurements; in RPA+rSE its class is unchecked against measurements", "RPA+rSE": -0.56, "RPA": -0.43, "r²SCAN+rVV10": -0.55, "rev-vdW-DF2": -0.53, "RPBE-D3": -0.63, "HSE06-D3": -0.86, "ωB97M-V": -0.63}, {"member": "AlMe3", "note": "0.7 per nm²; Al partly bonded to the surface's S at 2.86 Å; counted from the monomer, though its vapour can be largely dimers; in r²SCAN+rVV10 its class is unchecked against measurements; in RPA+rSE its class is unchecked against measurements", "RPA+rSE": -0.53, "RPA": -0.4, "r²SCAN+rVV10": -0.53, "rev-vdW-DF2": -0.5, "RPBE-D3": -0.6, "HSE06-D3": -0.8, "ωB97M-V": -0.61}], "agreement": {"margin": 0.05, "all methods": {"on_each_member's_sign": {"agree": 3, "disagree": 0}, "on_each_pair's_order": {"agree": 2, "disagree": 0, "too_close_to_tell": 1}}, "RPA against RPA+rSE": {"on_each_member's_sign": {"agree": 3, "disagree": 0}, "on_each_pair's_order": {"agree": 2, "disagree": 0, "too_close_to_tell": 1}, "mean_difference": 0.14, "mean_absolute_difference_as_percent_of_the_mean_size": 23.1, "mean_absolute_difference_in_changes_between_members_as_percent_of_their_mean_size": 15.0}, "r²SCAN+rVV10 against RPA+rSE": {"on_each_member's_sign": {"agree": 3, "disagree": 0}, "on_each_pair's_order": {"agree": 2, "disagree": 0, "too_close_to_tell": 1}, "mean_difference": 0.00667, "mean_absolute_difference_as_percent_of_the_mean_size": 1.1, "mean_absolute_difference_in_changes_between_members_as_percent_of_their_mean_size": 5.0}, "rev-vdW-DF2 against RPA+rSE": {"on_each_member's_sign": {"agree": 3, "disagree": 0}, "on_each_pair's_order": {"agree": 2, "disagree": 0, "too_close_to_tell": 1}, "mean_difference": 0.0367, "mean_absolute_difference_as_percent_of_the_mean_size": 6.0, "mean_absolute_difference_in_changes_between_members_as_percent_of_their_mean_size": 10.0}, "RPBE-D3 against RPA+rSE": {"on_each_member's_sign": {"agree": 3, "disagree": 0}, "on_each_pair's_order": {"agree": 2, "disagree": 0, "too_close_to_tell": 1}, "mean_difference": -0.07, "mean_absolute_difference_as_percent_of_the_mean_size": 11.5, "mean_absolute_difference_in_changes_between_members_as_percent_of_their_mean_size": 0.0}, "HSE06-D3 against RPA+rSE": {"on_each_member's_sign": {"agree": 3, "disagree": 0}, "on_each_pair's_order": {"agree": 2, "disagree": 0, "too_close_to_tell": 1}, "mean_difference": -0.31, "mean_absolute_difference_as_percent_of_the_mean_size": 51.1, "mean_absolute_difference_in_changes_between_members_as_percent_of_their_mean_size": 45.0}, "ωB97M-V against RPA+rSE": {"on_each_member's_sign": {"agree": 3, "disagree": 0}, "on_each_pair's_order": {"agree": 2, "disagree": 0, "too_close_to_tell": 1}, "mean_difference": -0.0667, "mean_absolute_difference_as_percent_of_the_mean_size": 11.0, "mean_absolute_difference_in_changes_between_members_as_percent_of_their_mean_size": 15.0}}}]}